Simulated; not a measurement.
{"formula": "La2Ru3RhSi4", "space_group": "P-4m2", "property": "plasma frequency and Fermi velocity", "method": {"name": "r²SCAN", "program": "The DFT code and BoltzTraP2 26.3.1", "known_error": "In our tests on 28 metals, its plasma frequencies missed the measured ones by 13% in the median and were mostly too high, most of all in the magnets Fe and FeSn, at 1.7 and 2.6 times the measured."}, "notes": ["BoltzTraP2 interpolated the bands from 288 irreducible k-points. The sums over the Fermi surface are at 300 K, without spin–orbit coupling. The plasma frequency is Drude's, unscreened. All electrons are taken to have one mean free path λ, which isn't calculated. Correlations that make electrons heavier are left out."], "structure": {"cell": {"a": 4.202, "c": 10.098}, "sites": [["La", "2g", 0, 0.5, 0.2462], ["Ru", "1a", 0, 0, 0], ["Ru", "1b", 0.5, 0.5, 0], ["Ru", "1c", 0.5, 0.5, 0.5], ["Rh", "1d", 0, 0, 0.5], ["Si", "2g", 0, 0.5, 0.6134], ["Si", "2g", 0, 0.5, 0.8912]], "relaxed_in": "r²SCAN", "starting_structure": "a guess, made by putting other elements into another crystal's structure, and relaxing or resizing it with learned potentials"}, "values": {"plasma_frequency_eV": 3.88, "rms_fermi_velocity_1e5_m_per_s": 4.9, "resistivity_times_mean_free_path_1e-16_ohm_m2": 18.0, "lowest_plasma_frequency_eV": 3.14, "highest_plasma_frequency_eV": 5.05, "resistivity_times_mean_free_path_along_best_axis_1e-16_ohm_m2": 12.5, "resistivity_times_mean_free_path_along_worst_axis_1e-16_ohm_m2": 22.9}, "ground_state": {"method": "r²SCAN", "program": "dft", "energy_above_hull_meV_per_atom": 0, "magnetic_order": "none"}, "notes_on_the_results": {"notes": ["The plasma frequency is 3.14 eV in the ab plane and 5.05 along c, with a root mean square of 3.88. On their own k-mesh, these sums have 0.43 states per eV and atom at the Fermi level.", "The resistivity times λ is 22.9 × 10⁻¹⁶ Ω m² in the ab plane and 12.5 along c, with a harmonic mean of 18.0."]}, "run_times": {"this_property": ["r²SCAN single point with band energies (10 atoms, 256 k-points, bands at 50 k-points): 24 s on 4 vCPUs (AMD EPYC).", "r²SCAN single point with band energies, 4 runs (10 atoms, 256 k-points): from 13 s (bands at 126 k-points) to 31 s (bands at 288 k-points) on 16 vCPUs (AMD EPYC), summing to 94 s.", "BoltzTraP2, band interpolation and Boltzmann transport, 3 runs (10 atoms): from 4 s (9 bands, 126 irreducible k-points) to 5 s (9 bands, 288 irreducible k-points) on 4 vCPUs (AMD EPYC), summing to 14 s.", "Together these used 28 vCPU-minutes."]}}